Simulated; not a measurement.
{"material": "Imma MgB₇(010) on Fm-3m GeTe(110)", "family": "junctions of semiconductors and insulators", "design": {"substrate": "GeTe Fm-3m", "film": "MgB7", "fit": 1}, "method": "One abrupt interface between two stoichiometric slabs in vacuum, at 0 K, with the film strained to the substrate. Indices are on the axes of each space group's standard setting. Each crystal was relaxed beforehand in r²SCAN+rVV10 in VASP. The learned potential PET-MAD ranked its faces and endings, and with D3 chose the arrangement, and but for magnetic metals and some other magnets set the film's thinning and inner displacements and each slab's far face, which DFT holds as they are. r²SCAN+rVV10 in our DFT code (PAW, 480 eV, dipole correction) relaxed up to 6 Å on each side of the interface, and the same atoms of each slab alone, for up to three pairs of endings. The values are those of the pair with the highest work of separation less the cost of its two cuts, which is the potential's less what the bare slabs gain in DFT. Band edges are those of the unstrained bulk crystals in HSE06, plus any spin–orbit shift from r²SCAN in VASP, lined up by the atoms' potentials in each slab's middle, and followed to the interface along any field there.", "check_against_measurements": {"summary": "The valence offsets were compared with published measurements on 103 pairs, whatever face was measured, and the conduction offsets on 40, many of them derived from measured gaps. They were 0.91 and 0.93 eV off (root mean square). Half of the valence offsets were within 0.38 eV, but 19 missed by over 1 eV, and the worst by 3.9 eV. Sorted afterwards, those with a face that is said to be made neutral by a partly filled plane, or with a warning of a field, did no better than predicting no change, and those with a gap of over 6 eV were about 1.2 eV off. The work and the dipole are unchecked. About a fifth of the library was added after this comparison: most of its magnets, ordered alloys and semimetals, every crystal of over 24 atoms, and those with Pr, Nd or a noble gas.", "properties": {"valence offset": {"bar": "missed, with a mean error in a change of 0.92 eV, against a bar of 0.35 and 1.76 for predicting no change", "least_change_taken_as_resolved": "0.95 eV"}, "conduction offset": {"bar": "missed, with a mean error in a change of 0.70 eV, against a bar of 0.35 and 1.42 for predicting no change", "least_change_taken_as_resolved": "0.95 eV"}}}, "known_limit": "Our DFT code often warns that a k-mesh, which is shifted off Γ, lacks the crystal's symmetry. For 107 bulk crystals with that warning, the HSE06 gaps were within 0.1 eV of VASP's. Its effect on the slabs is untested.", "warnings": ["Spin–orbit coupling may close or invert GeTe's gap, which these edges don't allow for, so they may be out by a few tenths of an eV.", "Only those faces of MgB₇ that have small cells were tried, so it may have one of lower energy.", "Nothing tests how far the two crystals would react in time, or whether this interface could be grown. Other faces, endings or oxygen contents can give very different values."], "caution": "Some of these results are doubtful; see the notes after them.", "substrate": {"formula": "GeTe", "space_group": "Fm-3m", "lattice_lengths_A": [5.945, 5.945, 5.945], "face": "(110)", "cells_in_the_ending": 1, "outer_planes_before_relaxing": "GeTe, GeTe at 2.1 Å", "on_the_relaxed_bare_face": "each element's outermost atom lies at a depth of 0.0 Å for Te and 0.3 Å for Ge", "hse06_gap_eV": 0.28, "r2scan_rvv10_gap_without_spin_orbit_coupling_eV": 0.12, "spin_orbit_coupling_included": true, "bare_ionisation_energy_eV": 4.58, "bare_electron_affinity_eV": 4.3}, "film": {"formula": "MgB7", "space_group": "Imma", "lattice_lengths_A": [5.954, 10.416, 8.092], "face": "(010)", "cells_in_the_ending": 1, "outer_planes_before_relaxing": "Mg₂, B₄ at 1.0 Å, B₁₀ at 1.8 Å (the cut goes through a plane of Mg₄, and leaves it partly filled, with Mg₂)", "on_the_relaxed_bare_face": "each element's outermost atom lies at a depth of 0.0 Å for Mg and 1.5 Å for B", "note": "The lattice lengths are the unstrained crystal's, and the bare levels the strained film's.", "hse06_gap_eV": 2.15, "r2scan_rvv10_gap_without_spin_orbit_coupling_eV": 1.67, "spin_orbit_coupling_included": false, "bare_ionisation_energy_eV": 4.37, "bare_electron_affinity_eV": 2.22}, "fit": "1 cell of MgB₇(010) on 2 of GeTe(110), with [100] along [001], in 50.0 Å² and 172 atoms; the film is strained by +3.9% and −0.2% in the plane and −0.6% along its normal", "values": {"valence_offset_eV": -1.18, "conduction_offset_eV": 0.69, "work_of_separation_J_per_m2": 1.96, "shortest_distance_across_A": 2.07, "interface_dipole_eV": -1.39, "alignment": "straddling (type I), with the lower conduction edge in GeTe and the higher valence edge in GeTe"}, "standard_errors": {}, "definitions": {"valence_offset_eV": "The film's valence edge less the substrate's.", "conduction_offset_eV": "The film's conduction edge less the substrate's.", "work_of_separation_J_per_m2": "The energy to part the interface into two relaxed slabs, with the film still strained.", "shortest_distance_across_A": "The shortest distance between an atom of the substrate and one of the film.", "interface_dipole_eV": "How far joining raises the film's levels against the substrate's, from where a common vacuum level puts them."}, "search": ["the learned potential PET-MAD, with D3's dispersion, relaxed 32 placings, and has a work of separation of 2.09 J/m² for this one", "GeTe ends, before relaxing and in one cell of its face, in GeTe, GeTe at 2.1 Å", "MgB₇ ends, before relaxing and in one cell of its face, in Mg₂, B₄ at 1.0 Å, B₁₀ at 1.8 Å (the cut goes through a plane of Mg₄, and leaves it partly filled, with Mg₂)"], "other_endings": [], "bonding": "shortest distance across 2.07 Å (B–Ge, the film's atom first); contacts within 1.17 times their covalent radii and 0.7 Å of both atoms' shortest: B–Ge 4.0 per nm² at 2.07–2.12 Å, B–Te 2.0 per nm² at 2.29 Å, Mg–Ge 2.0 per nm² at 2.67 Å, Mg–Te 8.0 per nm² at 2.77–2.98 Å", "structure": {"cell_A": [[0.0, 5.945, 0.0], [-8.407, 0.0, 0.0], [0.0, 0.0, 57.6]], "symbols": "Ge Te Ge Te Ge Te Ge Te Ge Te Ge Te Ge Te Ge Te Ge Te Ge Te Ge Te Ge Te Ge Te Ge Te Ge Te Ge Te Ge Te Ge Te Ge Te Ge Te Ge Te Ge Te Mg Mg B B B B B B B B B B B B B B B B B B B B B B B B B B B B Mg Mg Mg Mg B B B B B B B B B B B B B B B B B B B B B B B B B B B B Mg Mg Mg Mg B B B B B B B B B B B B B B B B B B B B B B B B B B B B Mg Mg Mg Mg B B B B B B B B B B B B B B B B B B B B B B B B B B B B Mg Mg", "substrate_atoms": 44, "positions_from_the_learned_potential_A": [[-4.2, 0.17, 7.54], [-4.2, 2.89, 7.24], [-2.1, 3.04, 9.13], [-2.1, 5.88, 9.37], [-4.2, 0.19, 11.66], [-4.2, 2.92, 11.57], [-2.1, 2.97, 13.61], [-2.1, 0.0, 13.61], [-4.2, 0.0, 15.71], [-4.2, 2.97, 15.71], [-2.1, 2.97, 17.81], [-2.1, 0.0, 17.81], [-4.2, 0.0, 19.91], [-4.2, 2.97, 19.91], [-2.1, 2.97, 22.02], [-2.1, 0.0, 22.02], [-4.4, 5.88, 24.29], [-4.26, 3.03, 24.18], [-2.14, 2.87, 26.09], [-2.07, 0.06, 26.3], [-4.7, 5.93, 28.51], [-4.33, 3.31, 28.25], [-8.4, 0.17, 7.54], [-8.4, 2.89, 7.24], [-6.3, 3.04, 9.13], [-6.3, 5.88, 9.37], [-8.41, 0.19, 11.66], [-0.0, 2.92, 11.57], [-6.31, 2.97, 13.61], [-6.31, 0.0, 13.61], [0.0, 0.0, 15.71], [0.0, 2.97, 15.71], [-6.31, 2.97, 17.81], [-6.31, 0.0, 17.81], [0.0, 0.0, 19.91], [0.0, 2.97, 19.91], [-6.31, 2.97, 22.02], [-6.31, 0.0, 22.02], [-0.21, 5.87, 24.2], [-0.05, 3.02, 24.14], [-6.32, 2.88, 26.08], [-6.38, 0.11, 26.35], [-0.63, 5.71, 28.81], [-0.17, 3.01, 28.44], [-2.87, 4.44, 50.36], [-8.08, 5.92, 49.76], [-0.59, 2.96, 49.39], [-5.17, 5.91, 49.41], [-3.91, 2.92, 49.01], [-1.84, 0.01, 49.13], [-2.2, 2.93, 48.68], [-3.54, 5.94, 48.68], [-1.16, 4.42, 48.57], [-4.59, 1.44, 48.61], [-1.16, 1.49, 48.59], [-4.6, 4.45, 48.61], [-7.82, 3.88, 48.42], [-6.33, 0.93, 48.43], [-7.82, 2.02, 48.43], [-6.33, 4.97, 48.42], [-2.13, 2.01, 47.09], [-3.62, 4.98, 47.09], [-2.13, 3.88, 47.07], [-3.62, 0.91, 47.1], [-0.4, 1.48, 46.95], [-5.36, 4.44, 46.96], [-0.4, 4.42, 46.93], [-5.36, 1.45, 46.96], [-7.72, 2.95, 46.91], [-6.43, 5.92, 46.91], [-5.96, 2.94, 46.28], [-8.19, 5.92, 46.27], [-0.96, 2.94, 46.05], [-4.8, 5.92, 46.06], [-7.08, 1.46, 45.2], [-7.07, 4.43, 45.2], [-3.9, 2.95, 45.19], [-1.86, 5.9, 45.2], [-4.81, 5.93, 44.34], [-0.95, 2.93, 44.34], [-8.2, 5.92, 44.08], [-5.96, 2.94, 44.08], [-6.44, 5.92, 43.46], [-7.72, 2.95, 43.45], [-5.35, 1.44, 43.41], [-0.38, 4.41, 43.42], [-5.36, 4.45, 43.42], [-0.4, 1.47, 43.41], [-3.63, 0.91, 43.29], [-2.12, 3.87, 43.29], [-3.63, 4.99, 43.29], [-2.12, 2.01, 43.29], [-6.33, 4.98, 41.93], [-7.83, 2.02, 41.92], [-6.33, 0.9, 41.93], [-7.83, 3.88, 41.93], [-4.6, 4.44, 41.8], [-1.16, 1.48, 41.8], [-4.59, 1.44, 41.8], [-1.15, 4.42, 41.8], [-3.51, 5.92, 41.76], [-2.24, 2.95, 41.76], [-1.76, 5.91, 41.14], [-3.99, 2.95, 41.14], [-5.15, 5.91, 40.88], [-0.6, 2.96, 40.88], [-2.88, 4.43, 40.02], [-2.87, 1.46, 40.02], [-8.1, 5.92, 40.01], [-6.06, 2.93, 40.02], [-0.6, 2.96, 39.16], [-5.15, 5.91, 39.16], [-3.99, 2.95, 38.9], [-1.76, 5.91, 38.9], [-2.24, 2.95, 38.28], [-3.51, 5.92, 38.28], [-1.15, 4.42, 38.24], [-4.59, 1.44, 38.24], [-1.16, 1.48, 38.24], [-4.6, 4.44, 38.24], [-7.83, 3.88, 38.11], [-6.33, 0.9, 38.11], [-7.83, 2.02, 38.12], [-6.33, 4.98, 38.11], [-2.12, 2.01, 36.75], [-3.63, 4.99, 36.75], [-2.12, 3.87, 36.75], [-3.63, 0.91, 36.75], [-0.4, 1.47, 36.63], [-5.36, 4.45, 36.62], [-0.39, 4.41, 36.62], [-5.35, 1.45, 36.63], [-7.72, 2.95, 36.59], [-6.44, 5.92, 36.58], [-5.96, 2.94, 35.96], [-8.19, 5.92, 35.96], [-0.95, 2.93, 35.7], [-4.81, 5.93, 35.7], [-7.08, 1.46, 34.84], [-7.07, 4.43, 34.84], [-3.9, 2.95, 34.83], [-1.86, 5.9, 34.84], [-4.79, 5.93, 33.98], [-0.97, 2.94, 34.0], [-8.2, 5.92, 33.78], [-5.96, 2.95, 33.76], [-6.44, 5.92, 33.13], [-7.74, 2.94, 33.16], [-5.35, 1.45, 33.07], [-0.41, 4.42, 33.1], [-5.36, 4.46, 33.08], [-0.41, 1.46, 33.1], [-3.62, 0.91, 32.9], [-2.14, 3.89, 32.93], [-3.62, 5.0, 32.92], [-2.14, 2.01, 32.92], [-6.35, 4.98, 31.63], [-7.85, 1.98, 31.68], [-6.35, 0.91, 31.62], [-7.84, 3.91, 31.68], [-4.6, 4.47, 31.46], [-1.16, 1.46, 31.46], [-4.6, 1.42, 31.43], [-1.16, 4.42, 31.45], [-3.54, 5.9, 31.32], [-2.21, 2.97, 31.38], [-1.78, 5.87, 30.8], [-3.91, 2.98, 30.9], [-5.23, 5.91, 30.56], [-0.56, 2.94, 30.67], [-2.65, 1.51, 29.51], [-6.19, 2.95, 30.28]], "relaxed_positions_A": [[-4.2, 0.17, 7.54], [-4.2, 2.89, 7.24], [-2.1, 3.04, 9.13], [-2.1, 5.88, 9.37], [-4.2, 0.19, 11.66], [-4.2, 2.92, 11.57], [-2.1, 2.97, 13.61], [-2.1, 0.0, 13.61], [-4.2, 0.0, 15.71], [-4.2, 2.97, 15.71], [-2.1, 2.97, 17.81], [-2.1, 0.0, 17.81], [-4.2, 0.0, 19.91], [-4.2, 2.97, 19.91], [-2.1, 2.97, 22.02], [-2.1, 0.0, 22.02], [-4.26, 5.96, 24.38], [-4.24, 2.98, 24.16], [-2.13, 3.22, 26.08], [-2.07, 0.02, 26.21], [-4.71, 5.94, 28.57], [-4.29, 3.32, 28.33], [-8.4, 0.17, 7.54], [-8.4, 2.89, 7.24], [-6.3, 3.04, 9.13], [-6.3, 5.88, 9.37], [-8.41, 0.19, 11.66], [-0.0, 2.92, 11.57], [-6.31, 2.97, 13.61], [-6.31, 0.0, 13.61], [0.0, 0.0, 15.71], [0.0, 2.97, 15.71], [-6.31, 2.97, 17.81], [-6.31, 0.0, 17.81], [0.0, 0.0, 19.91], [0.0, 2.97, 19.91], [-6.31, 2.97, 22.02], [-6.31, 0.0, 22.02], [-0.22, 5.98, 24.13], [0.0, 2.95, 24.13], [-6.29, 2.83, 26.08], [-6.34, 0.05, 26.4], [-0.34, 5.68, 29.46], [-0.17, 2.83, 28.47], [-2.88, 4.41, 50.45], [-8.09, 5.88, 49.86], [-0.6, 2.93, 49.48], [-5.18, 5.88, 49.51], [-3.93, 2.89, 49.1], [-1.85, -0.03, 49.23], [-2.21, 2.9, 48.77], [-3.55, 5.91, 48.78], [-1.17, 4.38, 48.66], [-4.61, 1.4, 48.71], [-1.17, 1.45, 48.69], [-4.61, 4.42, 48.71], [-7.83, 3.84, 48.52], [-6.34, 0.89, 48.52], [-7.83, 1.98, 48.53], [-6.34, 4.93, 48.52], [-2.15, 1.98, 47.18], [-3.64, 4.95, 47.18], [-2.15, 3.85, 47.16], [-3.64, 0.87, 47.2], [-0.41, 1.44, 47.04], [-5.37, 4.4, 47.05], [-0.41, 4.38, 47.03], [-5.37, 1.42, 47.06], [-7.74, 2.91, 47.01], [-6.44, 5.88, 47.0], [-5.98, 2.91, 46.37], [-8.21, 5.88, 46.37], [-0.97, 2.91, 46.15], [-4.81, 5.89, 46.16], [-7.09, 1.43, 45.29], [-7.09, 4.4, 45.29], [-3.91, 2.91, 45.28], [-1.87, 5.87, 45.29], [-4.82, 5.89, 44.43], [-0.96, 2.9, 44.43], [-8.21, 5.89, 44.18], [-5.97, 2.9, 44.17], [-6.45, 5.88, 43.55], [-7.73, 2.91, 43.55], [-5.36, 1.41, 43.51], [-0.4, 4.38, 43.52], [-5.38, 4.41, 43.52], [-0.41, 1.44, 43.51], [-3.64, 0.87, 43.38], [-2.14, 3.84, 43.39], [-3.64, 4.95, 43.39], [-2.14, 1.98, 43.38], [-6.34, 4.95, 42.02], [-7.84, 1.98, 42.02], [-6.34, 0.87, 42.02], [-7.84, 3.84, 42.02], [-4.62, 4.41, 41.9], [-1.17, 1.44, 41.89], [-4.6, 1.41, 41.89], [-1.16, 4.38, 41.9], [-3.53, 5.88, 41.86], [-2.25, 2.91, 41.86], [-1.77, 5.88, 41.24], [-4.0, 2.92, 41.23], [-5.16, 5.87, 40.98], [-0.61, 2.92, 40.98], [-2.89, 4.4, 40.12], [-2.88, 1.43, 40.12], [-8.11, 5.89, 40.11], [-6.07, 2.89, 40.11], [-0.61, 2.92, 39.25], [-5.16, 5.87, 39.25], [-4.0, 2.92, 39.0], [-1.77, 5.87, 38.99], [-2.25, 2.91, 38.37], [-3.53, 5.88, 38.37], [-1.16, 4.38, 38.33], [-4.6, 1.4, 38.34], [-1.17, 1.44, 38.34], [-4.61, 4.41, 38.33], [-7.84, 3.85, 38.21], [-6.34, 0.87, 38.21], [-7.84, 1.98, 38.21], [-6.34, 4.95, 38.21], [-2.14, 1.98, 36.85], [-3.64, 4.95, 36.84], [-2.14, 3.84, 36.84], [-3.64, 0.87, 36.85], [-0.41, 1.44, 36.72], [-5.38, 4.41, 36.71], [-0.4, 4.38, 36.71], [-5.36, 1.41, 36.72], [-7.73, 2.91, 36.68], [-6.45, 5.88, 36.68], [-5.97, 2.9, 36.06], [-8.21, 5.89, 36.06], [-0.96, 2.9, 35.8], [-4.82, 5.89, 35.8], [-7.09, 1.43, 34.94], [-7.09, 4.4, 34.94], [-3.91, 2.91, 34.93], [-1.87, 5.87, 34.94], [-4.79, 5.89, 34.06], [-0.99, 2.91, 34.06], [-8.2, 5.88, 33.83], [-5.99, 2.91, 33.8], [-6.44, 5.88, 33.2], [-7.76, 2.9, 33.23], [-5.36, 1.41, 33.14], [-0.41, 4.39, 33.16], [-5.36, 4.41, 33.15], [-0.41, 1.42, 33.16], [-3.64, 0.87, 32.97], [-2.15, 3.85, 32.98], [-3.64, 4.95, 32.98], [-2.15, 1.97, 32.98], [-6.35, 4.94, 31.69], [-7.86, 1.94, 31.73], [-6.35, 0.86, 31.68], [-7.85, 3.86, 31.73], [-4.59, 4.42, 31.51], [-1.17, 1.41, 31.53], [-4.6, 1.38, 31.48], [-1.17, 4.38, 31.51], [-3.55, 5.87, 31.4], [-2.23, 2.91, 31.42], [-1.86, 5.85, 30.85], [-3.91, 2.92, 30.92], [-5.23, 5.86, 30.63], [-0.58, 2.9, 30.72], [-2.57, 1.4, 29.34], [-6.21, 2.88, 30.28]], "largest_force_eV_per_A": 0.078}, "notes_on_the_results": {"warnings": ["Alone, the slab of MgB₇ has states deep in its gap, as a face that isn't fully reconstructed does. Its bare levels, the dipole and the work may therefore be far from a real surface's, and so may the line-up where the crystals hardly bond.", "The joined cell has next to no gap in r²SCAN, so the offsets depend on how the states there are filled.", "The joined cell has rearranged, moving an atom of Ge in GeTe by 1.2 Å, and another search could end elsewhere.", "Alone, the slab of MgB₇ has rearranged, moving an atom of Mg by 2.0 Å. Its bare levels are that slab's, and the work is measured against it."]}, "run_times": ["structure search with the learned potential PET-MAD and D3 (172 atoms): 346 s on 16 vCPUs (AMD EPYC).", "r²SCAN+rVV10 potentials and edges of a bulk crystal in our DFT code, 2 runs (2 to 32 atoms): 3 to 11 s each on 16 vCPUs (AMD EPYC, Intel Xeon).", "HSE06 band edges of a bulk crystal in our DFT code, 2 runs (2 to 32 atoms): 5 to 22 s each on 16 vCPUs (AMD EPYC, Intel Xeon).", "r²SCAN+rVV10 relaxation of a slab in our DFT code, 3 runs (44 to 172 atoms): 55 to 1,571 s each on 16 vCPUs (AMD EPYC, Intel Xeon).", "r²SCAN+rVV10 single point of a slab in our DFT code, 3 runs (44 to 172 atoms): 61 to 552 s each on 16 vCPUs (AMD EPYC, Intel Xeon)."]}